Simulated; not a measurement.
{"material": "Fm-3m NdSb(100) on P6₃/m LaBr₃(11-20)", "family": "metals on semiconductors and insulators", "design": {"substrate": "LaBr3", "film": "NdSb", "fit": 1}, "method": "One abrupt interface between two stoichiometric slabs in vacuum, at 0 K, with the film strained to the substrate. Indices are on the axes of each space group's standard setting. Each crystal was relaxed beforehand in r²SCAN+rVV10 in VASP. The learned potential PET-MAD ranked its faces and endings, and with D3 chose the arrangement, and but for magnetic metals and some other magnets set the film's thinning and inner displacements and each slab's far face, which DFT holds as they are. r²SCAN+rVV10 in our DFT code (PAW, 480 eV, dipole correction) relaxed up to 6 Å on each side of the interface, and the same atoms of each slab alone, for up to three pairs of endings. The values are those of the pair with the highest work of separation less the cost of its two cuts, which is the potential's less what the bare slabs gain in DFT. Band edges are those of the unstrained bulk crystals in HSE06, plus any spin–orbit shift from r²SCAN in VASP, lined up by the atoms' potentials in each slab's middle, and followed to the interface along any field there.", "check_against_measurements": {"summary": "The barriers were compared with published measurements on 249 pairs, whatever face was measured and with a pair's two barriers related by its measured gap, and were 0.45 eV off for electrons and 0.53 for holes (root mean square), with the largest misses on wide gaps. Their differences between two substrates under one metal beat predicting none, though for electrons only narrowly without the gaps of over 5 eV, but those between two metals on one substrate didn't: they were 0.44 eV off against 0.38, though 70% of those measured at 0.2 eV or more had the right sign. The works were compared with those of 62 pairs, mostly from liquid drops on ceramics or glass and then raised by 28% (the median by which the solid metals' calculated surface energies exceed their liquids' measured surface tensions), and were 0.76 J/m² too high on average, most of all on nitrides, SiC and diamond, and their differences were worse than predicting none (1.04 against 0.54 J/m²). The dipole is unchecked. Where two metals' barriers were calculated to differ by 0.65 eV or more, the measured difference was typically a third of that, so a ranking of metals is the calculation's, and may not hold in real contacts. The 25 electron barriers that were calculated at 0.6 eV or less, with 1.5 eV or more for holes, were 0.5 eV too low on average. About a fifth of the library was added after this comparison: most of its magnets, ordered alloys and semimetals, every crystal of over 24 atoms, and those with Pr, Nd or a noble gas. Eleven electron barriers with those metals, seven of them Cr's, were then 0.77 eV off, or 0.43 without Cr on BN, which was 2.2 eV too low. Three more were stopped unfinished.", "properties": {"electron barrier": {"bar": "missed, with an error in a change of substrate of 0.63 eV, against a bar of 0.40 and 1.31 for predicting no change", "least_change_taken_as_resolved": "0.65 eV"}, "hole barrier": {"bar": "missed, with an error in a change of substrate of 0.80 eV, against a bar of 0.40 and 1.71 for predicting no change", "least_change_taken_as_resolved": "0.8 eV"}}, "failed": {"a barrier's change between two metals on one substrate": "an error of 0.44 eV, against a bar of 0.40 and 0.38 for predicting no change", "work of separation": "an error in a change of 1.04 J/m², against a bar of 0.45 and 0.54 for predicting no change"}}, "known_limit": "Against measurements of liquid metals on crystals with a gap, this method's works of separation did worse than predicting no change. They are those of ideal, clean faces, and can be many times the measured ones, above all on diamond, SiC and nitrides.", "warnings": ["The 4f electrons of Nd are held in the core, as for a trivalent atom, by pslibrary's PAW files with an added f projector that was set by agreement with VASP.", "Nothing tests how far the two crystals would react in time, or whether this interface could be grown. Other faces, endings or oxygen contents can give very different values."], "caution": "Some of these results are doubtful; see the notes after them.", "substrate": {"formula": "LaBr3", "space_group": "P6_3/m", "lattice_lengths_A": [7.973, 7.973, 4.515], "face": "(11-20)", "cells_in_the_ending": 1, "outer_planes_before_relaxing": "Br, Br at 0.8 Å, Br at 1.3 Å, La₂ at 2.1 Å (the cut goes through a plane of Br₂, and leaves it partly filled, with Br)", "on_the_relaxed_bare_face": "each element's outermost atom lies at a depth of 0.0 Å for Br and 2.0 Å for La", "hse06_gap_eV": 4.4, "r2scan_rvv10_gap_without_spin_orbit_coupling_eV": 3.61, "spin_orbit_coupling_included": true, "bare_ionisation_energy_eV": 7.64, "bare_electron_affinity_eV": 3.23}, "film": {"formula": "NdSb", "space_group": "Fm-3m", "lattice_lengths_A": [6.386, 6.386, 6.386], "face": "(100)", "cells_in_the_ending": 1, "outer_planes_before_relaxing": "NdSb, NdSb at 3.2 Å", "on_the_relaxed_bare_face": "each element's outermost atom lies at a depth of 0.0 Å for Sb and 0.2 Å for Nd", "note": "The lattice lengths are the unstrained crystal's, and the bare levels the strained film's.", "bare_work_function_eV": 3.98}, "fit": "3 cells of NdSb(100) on 1 of LaBr₃(11-20), with [011] along [0001], in 62.4 Å² and 64 atoms; the film is strained by +1.9% and +0.0% in the plane and +0.0% along its normal", "values": {"electron_barrier_eV": 1.18, "hole_barrier_eV": 3.22, "work_of_separation_J_per_m2": 0.39, "shortest_distance_across_A": 2.86, "interface_dipole_eV": -0.43}, "standard_errors": {}, "definitions": {"electron_barrier_eV": "The substrate's conduction edge less the Fermi level.", "hole_barrier_eV": "The Fermi level less the substrate's valence edge.", "work_of_separation_J_per_m2": "The energy to part the interface into two relaxed slabs, with the film still strained.", "shortest_distance_across_A": "The shortest distance between an atom of the substrate and one of the film.", "interface_dipole_eV": "How far joining raises the film's levels against the substrate's, from where a common vacuum level puts them."}, "search": ["the learned potential PET-MAD, with D3's dispersion, relaxed 32 placings, and has a work of separation of 0.49 J/m² for this one", "LaBr₃ ends, before relaxing and in one cell of its face, in Br, Br at 0.8 Å, Br at 1.3 Å, La₂ at 2.1 Å (the cut goes through a plane of Br₂, and leaves it partly filled, with Br)", "NdSb ends, before relaxing and in one cell of its face, in NdSb, NdSb at 3.2 Å", "the potential has no spin, and was given La in place of Nd"], "other_endings": [], "bonding": "shortest distance across 2.86 Å (Nd–Br, the film's atom first); contacts within 1.17 times their covalent radii and 0.7 Å of both atoms' shortest: Nd–Br 4.8 per nm² at 2.86–3.09 Å, Sb–La 1.6 per nm² at 3.62 Å", "structure": {"cell_A": [[4.515, 0.0, 0.0], [0.0, 13.81, 0.0], [0.0, 0.0, 46.08]], "symbols": "Br Br Br La La Br Br Br Br Br Br La La Br Br Br Br Br Br La La Br Br Br Br Br Br La La Br Br Br Br Br Br La La Br Br Br Nd Sb Nd Sb Nd Sb Nd Sb Nd Sb Nd Sb Nd Sb Nd Sb Nd Sb Nd Sb Nd Sb Nd Sb", "substrate_atoms": 40, "positions_from_the_learned_potential_A": [[3.39, 11.43, 7.01], [1.13, 0.56, 7.71], [1.13, 4.01, 7.98], [3.39, 2.32, 9.08], [1.13, 11.55, 9.01], [3.39, 9.52, 9.85], [3.39, 13.23, 10.29], [3.39, 4.84, 10.87], [1.13, 2.05, 11.16], [1.13, 7.49, 11.75], [1.13, 11.14, 12.14], [3.39, 9.21, 12.99], [1.13, 4.6, 12.99], [3.39, 2.66, 13.84], [3.39, 6.31, 14.25], [3.39, 11.75, 14.87], [1.13, 8.97, 15.1], [1.13, 0.6, 15.72], [1.13, 4.25, 16.13], [3.39, 2.3, 16.98], [1.13, 11.51, 16.98], [3.39, 9.56, 17.82], [3.39, 13.21, 18.24], [3.39, 4.84, 18.85], [1.13, 2.06, 19.08], [1.13, 7.5, 19.7], [1.13, 11.15, 20.12], [3.39, 9.21, 20.96], [1.13, 4.6, 20.96], [3.39, 2.57, 21.78], [3.39, 6.29, 22.25], [3.39, 11.69, 23.06], [1.13, 8.97, 23.16], [1.13, 0.53, 23.82], [1.13, 4.15, 24.0], [3.38, 2.33, 24.76], [1.14, 11.38, 25.11], [3.4, 9.52, 26.07], [3.39, 13.33, 26.26], [3.37, 4.72, 26.42], [1.17, 2.18, 38.91], [3.42, 4.48, 39.07], [3.43, 4.47, 35.77], [1.17, 2.17, 35.74], [1.17, 2.18, 32.46], [3.42, 4.48, 32.55], [3.44, 4.51, 29.28], [1.16, 2.16, 29.16], [1.17, 11.39, 38.91], [3.42, 13.69, 39.07], [3.43, 13.68, 35.77], [1.17, 11.38, 35.74], [1.17, 11.37, 32.44], [3.42, 13.68, 32.53], [3.42, 13.7, 29.29], [1.16, 11.4, 29.16], [1.17, 6.78, 38.91], [3.42, 9.08, 39.07], [3.43, 9.08, 35.77], [1.17, 6.78, 35.74], [1.17, 6.8, 32.49], [3.42, 9.1, 32.5], [3.42, 9.08, 29.16], [1.16, 6.83, 29.29]], "relaxed_positions_A": [[3.39, 11.43, 7.01], [1.13, 0.56, 7.71], [1.13, 4.01, 7.98], [3.39, 2.32, 9.08], [1.13, 11.55, 9.01], [3.39, 9.52, 9.85], [3.39, 13.23, 10.29], [3.39, 4.84, 10.87], [1.13, 2.05, 11.16], [1.13, 7.49, 11.75], [1.13, 11.14, 12.14], [3.39, 9.21, 12.99], [1.13, 4.6, 12.99], [3.39, 2.66, 13.84], [3.39, 6.31, 14.25], [3.39, 11.75, 14.87], [1.13, 8.97, 15.1], [1.13, 0.6, 15.72], [1.13, 4.25, 16.13], [3.39, 2.3, 16.98], [1.13, 11.51, 16.98], [3.39, 9.56, 17.82], [3.39, 13.21, 18.24], [3.39, 4.84, 18.85], [1.13, 2.06, 19.08], [1.13, 7.5, 19.7], [1.13, 11.15, 20.12], [3.39, 9.21, 20.96], [1.13, 4.6, 20.96], [3.39, 2.6, 21.79], [3.39, 6.31, 22.22], [3.39, 11.68, 23.09], [1.13, 8.95, 23.11], [1.13, 0.64, 23.92], [1.13, 4.2, 23.98], [3.39, 2.43, 24.93], [1.14, 11.35, 25.26], [3.4, 9.43, 26.02], [3.4, 13.31, 26.22], [3.39, 4.98, 26.3], [1.16, 2.2, 38.57], [3.41, 4.5, 38.73], [3.41, 4.5, 35.42], [1.15, 2.2, 35.4], [1.15, 2.21, 32.19], [3.41, 4.48, 32.28], [3.41, 4.54, 29.13], [1.15, 2.18, 28.81], [1.16, 11.41, 38.57], [3.41, 13.71, 38.73], [3.41, 13.7, 35.42], [1.15, 11.4, 35.4], [1.15, 11.39, 32.18], [3.41, 13.7, 32.26], [3.41, 13.71, 29.17], [1.15, 11.39, 28.88], [1.16, 6.81, 38.57], [3.41, 9.11, 38.73], [3.41, 9.1, 35.42], [1.15, 6.8, 35.4], [1.16, 6.8, 32.23], [3.41, 9.12, 32.25], [3.41, 9.06, 29.09], [1.15, 6.83, 29.08]], "largest_force_eV_per_A": 0.053}, "notes_on_the_results": {"warnings": ["LaBr₃'s bare levels, and so the dipole, are those of its partly filled plane, and may be far from a real surface's. So may the line-up, where the crystals hardly bond.", "NdSb has few states at its Fermi level, which its faces, strain or doping can therefore move, and it's calculated without spin–orbit coupling.", "The joined cell has rearranged, moving an atom of Br in LaBr₃ by 3.8 Å, and another search could end elsewhere.", "The crystals have begun to react or mix, and the values include that. These atoms have lost at least half of their shortest bonds to their own crystal, and are bonded to the other: 1 Br of LaBr₃ (from La to Nd)."]}, "run_times": ["structure search with the learned potential PET-MAD and D3 (64 atoms): 112 s on 16 vCPUs (AMD EPYC).", "r²SCAN+rVV10 potentials and edges of a bulk crystal in our DFT code (8 atoms): 8 s on 16 vCPUs (AMD EPYC).", "HSE06 band edges of a bulk crystal in our DFT code (8 atoms): 10 s on 16 vCPUs (AMD EPYC).", "r²SCAN+rVV10 relaxation of a slab in our DFT code, 3 runs (24 to 64 atoms): 20 to 373 s each on 16 vCPUs (Intel Xeon).", "r²SCAN+rVV10 single point of a slab in our DFT code, 3 runs (24 to 64 atoms): 64 to 883 s each on 16 vCPUs (AMD EPYC, Intel Xeon)."]}